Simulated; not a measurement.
{"formula": "Y2Mn12GaGe11", "space_group": "P6mm", "property": "orbital make-up of the electronic states", "method": {"name": "r²SCAN, with Löwdin's projections of the states", "program": "our DFT code", "known_error": "In our tests on 61 crystals, our DFT code and VASP agreed within 0.05 eV on a centre and 1 point on a share nine times in ten, but another choice of orbitals often changes a share by 10 to 60% of itself, and typically moves a centre by 0.1 eV, or by 0.3 for an early metal's d and 0.7 for a metal's p."}, "notes": ["Our DFT code projects the states on free atoms' orbitals, made orthogonal by Löwdin's method, and our own script averages over energy, so counts and shares are approximate.", "A shell's centre is the mean energy of the middle 80% of its filled states, over all its element's atoms, and its marks are the means around their 10% and 90% points. Its count includes its share of the bonds, so a formally empty shell has one too.", "Energies are from the Fermi level, and states are counted down to −12 eV, or −17 for Y 4d, Ga 4s, Ga 4p, Ge 4s and Ge 4p. A shell may have gaps between its marks, so its centre is a mean and needn't be a level. Weight in a distant band can pull a mark far out, and the centre too.", "Densities of states are of both spins, and are converged to about 5%, except beside narrow peaks and in dips. Those at the Fermi level are averaged over about 0.1 eV, so beside a steep edge they take in its tail.", "The rest of the states lies in shells that aren't named, such as most elements' outer s, or in no orbital, as between the atoms. Most metals' empty p shells aren't projected on, so their neighbours' counts and shares take in part of that weight.", "The d shell of Y is wide enough to take in part of the neighbours' states, so its weight in the filled states and at the Fermi level can be too high.", "The remaining notes are on the crystal's structure and ground state.", "r²SCAN can give a metal moments that are too large, or that the real one lacks, and can choose the wrong order."], "structure": {"cell": {"a": 5.204, "c": 16.281}, "sites": [["Y", "1a", 0, 0, 0], ["Y", "1a", 0, 0, 0.4988], ["Mn", "3c", 0.5, 0, 0.1216], ["Mn", "3c", 0.5, 0, 0.3716], ["Mn", "3c", 0.5, 0, 0.6238], ["Mn", "3c", 0.5, 0, 0.8715], ["Ga", "1a", 0, 0, 0.1734], ["Ge", "1a", 0, 0, 0.3269], ["Ge", "1a", 0, 0, 0.671], ["Ge", "1a", 0, 0, 0.8264], ["Ge", "2b", "1/3", "2/3", 0.245], ["Ge", "2b", "1/3", "2/3", 0.498], ["Ge", "2b", "1/3", "2/3", 0.7478], ["Ge", "2b", "1/3", "2/3", 0.9969]], "relaxed_in": "r²SCAN", "starting_structure": "a guess, made by putting other elements into another crystal's structure, and relaxing or resizing it with learned potentials"}, "values": {"filled_shells": {"Y 4d": {"electrons_per_atom": 2.4, "centre_eV": -2.94, "lower_mark_eV": -8.6, "upper_mark_eV": -0.5}, "Mn 3d": {"electrons_per_atom": 5.9, "centre_eV": -2.06, "lower_mark_eV": -4.2, "upper_mark_eV": -0.6}, "Ga 4s": {"electrons_per_atom": 1.2, "centre_eV": -6.18, "lower_mark_eV": -9.0, "upper_mark_eV": -2.6}, "Ga 4p": {"electrons_per_atom": 2.3, "centre_eV": -2.96, "lower_mark_eV": -8.9, "upper_mark_eV": -0.5}, "Ge 4s": {"electrons_per_atom": 1.4, "centre_eV": -8.93, "lower_mark_eV": -11.2, "upper_mark_eV": -4.3}, "Ge 4p": {"electrons_per_atom": 3.0, "centre_eV": -3.46, "lower_mark_eV": -7.2, "upper_mark_eV": -1.0}}, "states_at_the_fermi_level_per_eV_per_atom": 0.33, "mean_states_per_eV_per_atom_in_ranges_from_the_fermi_level": {"−1.5 to 0 eV": 0.92, "−0.3 to 0 eV": 0.44, "0 to 0.3 eV": 0.35, "0 to 1.5 eV": 0.49}, "shares_at_the_fermi_level_percent": {"Mn 3d": 69, "Ge 4p": 16, "Y 4d": 6, "Ga 4p": 3, "Ge 4s": 1, "the rest": 5}, "states_at_the_fermi_level_per_eV_per_atom_of_its_element": {"Y 4d": 0.28, "Mn 3d": 0.5, "Ga 4s": 0.027, "Ga 4p": 0.24, "Ge 4s": 0.009, "Ge 4p": 0.12}}, "ground_state": {"method": "r²SCAN", "program": "our DFT code", "energy_above_hull_meV_per_atom": 52, "magnetic_order": "ferrimagnetic"}, "notes_on_the_results": {"notes": ["Within 1.5 eV of the Fermi level the density of states, per eV and atom and averaged over about 0.1 eV, is highest (1.38) at −1.45 eV. Within 1.5 eV of the Fermi level it is lowest (0.33) at the Fermi level."]}, "run_times": {"this_property": ["Our DFT code, r²SCAN single point with density of states (26 atoms, 192 k-points, 900-point k-mesh for the density of states, spin-polarised): 5.0 min on 16 vCPUs (Intel Xeon)."]}}